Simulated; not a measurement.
{"series": "On bare rutile GeO₂(110), a reagent converts the oxide: one Ge atom leaves with F ligands, and the rest of the reagent stays", "what_changes": "the reagent", "about": "These values are gathered from the members' own records, and the series may have further members that aren't given here. A pair of members is compared in the methods that have both. The methods disagree on it if two put it in opposite orders, each by more than any stated margin, and it's otherwise too close to tell if one is within that margin. Signs are counted likewise. A percentage is null where the mean size is within the margin. Agreement between methods doesn't show that they're right.", "quantities": [{"quantity": "the energy of the conversion, in eV", "methods_and_checks": ["A model of a step in thermal atomic layer etching. Materials and reagents are varied systematically, so this pair needn't be a known or workable etch. Each value is the energy of its equation's right side less the left, so a large positive one is a very unfavourable step. What isn't in square brackets is a gas. Each gas is the one written molecule, though some would condense or form dimers, as those of Al and Ga do strongly. A conversion counts from the free reagent and the bare surface, so it includes the binding of all that stays. The merely adsorbed reagent may lie far lower, so a negative value doesn't show that the oxide is etched. Plane-wave PAW DFT, with no zero-point terms. Learned potentials proposed the structures, r²SCAN+rVV10 converged them, and any other method is a single point on those. RPBE has no dispersion term, so can put a state that dispersion binds, as it does a large adsorbed molecule, far too high. This sort of step hasn't been checked against measurements on surfaces. With two or more ligands on the atom, one search alone can miss a far lower form. "], "members": [{"member": "NbF₅", "note": "[surface] + NbF₅ → [converted surface, 1 F] + GeF₄. In the converted surface, 1 of the surface's own O has changed site. That state's energy includes this, on which the methods can differ much. Its own record lists a doubt.", "r²SCAN+rVV10": -0.27, "HSE06-D3(BJ)": -0.47, "rev-vdW-DF2": -0.03, "RPBE": 0.08, "ωB97M-V": -0.42}, {"member": "WF₆", "note": "[surface] + WF₆ → [converted surface, 2 F] + GeF₄. In the converted surface, 1 of the surface's own O has changed site. That state's energy includes this, on which the methods can differ much. Its own record lists a doubt.", "r²SCAN+rVV10": -0.73, "HSE06-D3(BJ)": -0.96, "rev-vdW-DF2": -0.43, "RPBE": -0.14, "ωB97M-V": -0.99}], "agreement": {"margin": 0.03, "all methods but RPBE": {"on_each_member's_sign": {"agree": 1, "disagree": 0, "too_close_to_tell": 1}, "on_each_pair's_order": {"agree": 1, "disagree": 0}}, "all methods": {"on_each_member's_sign": {"agree": 1, "disagree": 1}, "on_each_pair's_order": {"agree": 1, "disagree": 0}}, "HSE06-D3(BJ) against r²SCAN+rVV10": {"on_each_member's_sign": {"agree": 2, "disagree": 0}, "on_each_pair's_order": {"agree": 1, "disagree": 0}, "mean_difference": -0.215, "mean_absolute_difference_as_percent_of_the_mean_size": 43.0, "mean_absolute_difference_in_changes_between_members_as_percent_of_their_mean_size": 6.5}, "rev-vdW-DF2 against r²SCAN+rVV10": {"on_each_member's_sign": {"agree": 1, "disagree": 0, "too_close_to_tell": 1}, "on_each_pair's_order": {"agree": 1, "disagree": 0}, "mean_difference": 0.27, "mean_absolute_difference_as_percent_of_the_mean_size": 54.0, "mean_absolute_difference_in_changes_between_members_as_percent_of_their_mean_size": 13.0}, "ωB97M-V against r²SCAN+rVV10": {"on_each_member's_sign": {"agree": 2, "disagree": 0}, "on_each_pair's_order": {"agree": 1, "disagree": 0}, "mean_difference": -0.205, "mean_absolute_difference_as_percent_of_the_mean_size": 41.0, "mean_absolute_difference_in_changes_between_members_as_percent_of_their_mean_size": 23.9}, "RPBE against r²SCAN+rVV10": {"on_each_member's_sign": {"agree": 1, "disagree": 1}, "on_each_pair's_order": {"agree": 1, "disagree": 0}, "mean_difference": 0.47, "mean_absolute_difference_as_percent_of_the_mean_size": 94.0, "mean_absolute_difference_in_changes_between_members_as_percent_of_their_mean_size": 52.2}}}]}